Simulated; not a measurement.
{"property": "local vibrational modes of a defect", "host": "α-quartz SiO₂", "formula": "SiO2", "defect": "As on a site of Si paired with an interstitial O", "symbol": "As_Si–O_i", "charge": "0", "space_group_of_the_host": "P3_221", "series": ["Local modes of an interstitial O paired with another defect, in α-quartz SiO₂", "Local modes of As_Si–O_i in α-quartz SiO₂, by charge", "Local modes of As_Si–O_i(0) across hosts"], "method": "Every value is calculated by DFT, and not measured, in the plane-wave PAW program VASP 6.6.1, and is in the meta-GGA r²SCAN unless it's under another method's name. The cell has 72 sites, on the lattice of r²SCAN in our DFT code, with one mean-value k-point, a cutoff of 500 eV and the PAW files As_GW, O_GW_new and Si. Each run began with a rough one in PBEsol. The form and spin that it starts from were the lowest at this charge in HSE06, in a search of many sites, shapes and spins in our DFT code, on an earlier build, in which this charge is stable for some Fermi levels. That leaves out states whose carrier spreads into the host's bands. Such a search misses a lower form in about 4% of cases. r²SCAN relaxed that start, and moved the light atom (O#1) by ±0.02 Å along three axes. The other force constants began as the perfect supercell's in r²SCAN, with guessed springs for new bonds. Those that a local mode needs were then calculated, by further moves along it, until at least 95% of it lay along calculated moves. That analysis is by our own code. To compare methods, the screened hybrid HSE06 and the GGAs PBEsol and RPBE were each set to relax the defect in that cell, and to move one light atom there along its stiffest axis. All keep that one lattice. Each method's own would change its values. There is no dispersion term, spin–orbit coupling, temperature or zero-point expansion of the lattice.", "lab_check": "For modes of heavier atoms, r²SCAN passed a check against 45 measured lines in semiconductors, with none in an oxide. It found no mode for one. Its harmonic values of the rest were 2.0% off on average and 9% at worst, and its changes between defects in one host were 8% off, with the right sign in 269 of the 270 that were over 3%. HSE06 was about 2% off, and PBEsol and RPBE 3 to 4% too low. Over both H and heavier atoms, 45 isotope shifts were 4.6% off. Most of the measured lines were read in abstracts, reviews and tables, and no mode in a gap of the host's bands was among them.", "known_error": "In 95 defects in oxides, nitrides and other crystals with wide gaps, a cell of about twice this size changed local modes by 0.5% on average and 2.6% at most, but for one that relaxed otherwise. A 2×2×2 k-mesh changed those of about 120 defects by 0.2% on average and 3% at most. Harder PAW files at 950 eV changed 115 defects' modes by 0.5% on average and 7% at most. Moving every atom changed three defects' by at most 0.2%. A mode near a band's edge can count as local in one cell and not in another, and one can be missed if it's weakly localised, above all in a gap, or if it lies mostly on a displaced neighbour. Under 1,000 cm⁻¹ HSE06's values, which come from its forces, are now and then rough. ", "definitions": "A local mode here lies outside the perfect crystal's phonon bands (over 1% above their top, or in a gap and 2.5% clear of them), and has at least 30% of its kinetic energy on the light atoms and their neighbours. The defect's other atoms may have modes of their own, which are given apart, and only where they were calculated and lie over 2% above the bands. The point group is that of the atoms within about 3 Å of the defect, to 0.05 Å. Modes that it makes degenerate are given as one, at their mean, since the cell's shape and its k-points can split them, and can lower the point group too. Wavenumbers are harmonic unless they're called anharmonic, and are for each element's commonest isotope. Whether a mode shows in infrared absorption or Raman scattering isn't calculated. A light atom's force constants and own wavenumbers are with every other atom held, along its three principal axes, and aren't lines of a spectrum. Its quartiles are those of the wavenumbers among which its kinetic energy along that axis is shared once all atoms move. Inside the host's bands these are rough, since they rest mostly on the perfect crystal's force constants, and are no sharp lines. A small v is a vacancy.", "structure_in_r²SCAN": {"shape": "One O lies between the sites, with 1 Si at 1.62 Å and 1 As at 1.80 Å. One O lies between the sites, with 1 As at 1.72 Å and 4 O at 2.18 to 2.75 Å. One As lies on a 4-fold site of Si, with 5 O at 1.72 to 1.80 Å. A 2-fold site of O is empty, 1.05 Å from the O, 1.13 Å from the O and 1.46 Å from the As.", "point_group": "C1", "atoms_Å": {"O#1": "0.000 0.000 0.000", "As#2": "-0.423 -1.660 0.135", "O#3": "-1.831 -0.935 -0.719", "O#4": "1.187 -1.979 0.748", "O#5": "1.088 1.965 1.437", "O#6": "-3.177 -0.625 -2.768"}, "largest_force_left_eV/Å": 0.008}, "electrons_in_r²SCAN": {"net_spin_μB": 1, "moments_in_the_atoms'_spheres_μB": {"O#1": 0.67, "O#3": 0.21}, "least_gap_within_one_spin_at_the_k_point_eV": 2.43, "energies_of_other_net_spins_above_it_unrelaxed_eV": {"3 μB": 5.73}}, "top_of_the_host's_phonon_bands_in_r²SCAN": "1226 cm⁻¹, from the force constants of a perfect cell of 144 sites. Those lack the long-range field of the longest longitudinal optical waves, which may lie higher, or in a gap. Without that field a gap among the optical bands can also close, and a mode in it then isn't listed.", "local_modes": "In r²SCAN none was found about O#1, whose motion is shared among the host's own modes, or only weakly localised.", "light_atoms_in_r²SCAN": [{"atom": "O#1", "neighbours_Å": {"As#2": 1.718, "O#3": 2.178, "O#4": 2.426, "O#5": 2.667}, "principal_axes": [{"axis": "-0.28 -0.96 0.06", "force_constant_eV/Å²": 29.2, "own_wavenumber_cm⁻¹": 705, "quartiles_cm⁻¹": [630, 780, 810]}, {"axis": "-0.85 0.21 -0.49", "force_constant_eV/Å²": 5.05, "own_wavenumber_cm⁻¹": 293, "quartiles_cm⁻¹": [160, 240, 360]}, {"axis": "-0.46 0.19 0.87", "force_constant_eV/Å²": 1.89, "own_wavenumber_cm⁻¹": 179, "quartiles_cm⁻¹": [110, 140, 200]}]}], "own_wavenumber_of_O#1_along_its_stiffest_axis": {"by_method_cm⁻¹": {"r²SCAN": 705, "HSE06": 706, "PBEsol": 707, "RPBE": 696}, "methods'_range_as_%_of_their_mean": 1.6}, "bonds_by_method_Å": {"O#1–As#2": {"r²SCAN": 1.718, "HSE06": 1.72, "PBEsol": 1.717, "RPBE": 1.727}}, "host_crystal": {"primitive_cell_Å": ["4.9192 0.0000 0.0000", "-2.4596 4.2602 0.0000", "0.0000 0.0000 5.4160"], "supercell_matrices": {"72 sites": [[-1, -2, -1], [1, 2, -1], [2, 0, -1]]}}, "run_times": ["r²SCAN relaxation, force constants and local modes, in VASP, in the small cell (73 atoms): 2,998 s on 16 vCPUs (AMD EPYC).", "HSE06 relaxation and displacements, in VASP, in the small cell (73 atoms): 3,814 s on 32 vCPUs (AMD EPYC).", "PBEsol relaxation and displacements, in VASP, in the small cell (73 atoms): 814 s on 16 vCPUs (Intel Xeon).", "RPBE relaxation and displacements, in VASP, in the small cell (73 atoms): 950 s on 16 vCPUs (AMD EPYC).", "r²SCAN single point at another spin, in VASP, in the small cell (73 atoms): 152 s on 16 vCPUs (AMD EPYC)."]}